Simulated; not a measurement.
{"formula": "Fr2Ag2TiS4", "space_group": "P4_2/mcm", "property": "Bader charges", "method": {"name": "r²SCAN+rVV10, with Bader's analysis of the density", "program": "our DFT code", "known_error": "In our tests on over 100 crystals, our DFT code's and VASP's mean charges of an element differed by 0.01 e in the median, and by about 0.3 e at most, in perchlorates, where our DFT code's match a calculation with all the electrons."}, "notes": ["A Bader charge is not an oxidation state: in a salt it's usually smaller, and in an alloy it also counts how the atoms share the space.", "Our own script averages the atoms' charges, and gives any maximum of the density on a bond between two like atoms of a non-metal or metalloid to those atoms.", "The values leave out spin–orbit coupling.", "The remaining notes are on the crystal's structure and ground state.", "Nearly all the compounds of Fr from which the hull is built are copies of like elements' compounds, so a missing competing phase is likelier than usual.", "r²SCAN+rVV10 puts Cu's and Ag's filled d levels too high, so such a compound's gap is typically 0.6 to 1.1 eV too narrow, and can close."], "values": {"mean_charges_e": {"Fr": 0.82, "Ag": 0.34, "Ti": 1.75, "S": -1.02}, "mean_basin_volumes_Å3": {"Fr": 39.1, "Ag": 21.9, "Ti": 9.8, "S": 30.2}}, "structure": {"cell": {"a": 6.045, "c": 13.833}, "sites": [["Fr", "4i", 0.2701, 0.2701, 0], ["Ag", "4e", 0, 0.5, 0.25], ["Ti", "2b", 0, 0, 0.25], ["S", "8o", 0.2154, 0.2154, 0.3488]], "relaxed_in": "r²SCAN+rVV10", "starting_structure": "a guess, made by putting other elements into another crystal's structure, with its cell estimated from like compounds, by learned potentials and a fit to DFT's volumes"}, "ground_state": {"method": "r²SCAN+rVV10", "program": "our DFT code", "energy_above_hull_meV_per_atom": 0, "magnetic_order": "none"}, "run_times": {"this_property": ["Our DFT code, r²SCAN+rVV10 single point with Bader charges (18 atoms, 72 k-points): 65 s on 4 vCPUs (Intel Xeon)."]}}